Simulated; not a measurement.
{"series": "On CuBr(110), one Cu atom takes 1 of a neutral base", "what_changes": "the ligand", "about": "These values are gathered from the members' own records, and the series may have further members that aren't given here. A pair of members is compared in the methods that have both. The methods disagree on it if two put it in opposite orders, each by more than any stated margin, and it's otherwise too close to tell if one is within that margin. Signs are counted likewise. A percentage is null where the mean size is within the margin. Agreement between methods doesn't show that they're right.", "quantities": [{"quantity": "the energy to take up the last ligand, in eV"}, {"quantity": "the energy for the atom to leave with its ligands, in eV"}, {"quantity": "the energy of the whole removal from this site, in eV"}, {"quantity": "the energy of the whole removal from the bulk crystal, in eV", "methods_and_checks": ["A model of a step in thermal atomic layer etching. Materials and reagents are varied systematically, so this pair needn't be a known or workable etch. Each value is the energy of its equation's right side less the left, so a large positive one is a very unfavourable step. What isn't in square brackets is a gas. Each gas is the one written molecule, though some would condense or form dimers, as those of Al and Ga do strongly. Plane-wave PAW DFT, with no zero-point terms. Learned potentials proposed the structures, r²SCAN+rVV10 converged them, and any other method is a single point on those. RPBE has no dispersion term, so can put a state that dispersion binds, as it does a large adsorbed molecule, far too high. This sort of step hasn't been checked against measurements on surfaces. With two or more ligands on the atom, one search alone can miss a far lower form. "], "agreement": {"margin": 0.03, "all methods but RPBE": {"on_each_pair's_order": {"agree": 6, "disagree": 2, "too_close_to_tell": 2}}, "all methods": {"on_each_pair's_order": {"agree": 5, "disagree": 5}}, "HSE06-D3(BJ) against r²SCAN+rVV10": {"on_each_pair's_order": {"agree": 8, "disagree": 2}, "mean_difference": 0.336, "mean_absolute_difference_as_percent_of_the_mean_size": 102.4}, "rev-vdW-DF2 against r²SCAN+rVV10": {"on_each_pair's_order": {"agree": 7, "disagree": 0, "too_close_to_tell": 3}, "mean_difference": -0.19, "mean_absolute_difference_as_percent_of_the_mean_size": 57.9}, "ωB97M-V against r²SCAN+rVV10": {"on_each_pair's_order": {"agree": 8, "disagree": 2}, "mean_difference": 0.15, "mean_absolute_difference_as_percent_of_the_mean_size": 48.2}, "RPBE against r²SCAN+rVV10": {"on_each_pair's_order": {"agree": 7, "disagree": 3}, "mean_difference": -0.728, "mean_absolute_difference_as_percent_of_the_mean_size": 222.0}}}]}